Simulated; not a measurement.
{"reaction": "Nb((CH3)3CN)(N(CH3)2)3 + SiH4 → NbH(SiH3NC(CH3)3)(N(CH3)2)3", "what": "Addition in the gas: the Si–H bond of SiH4 adds across Nb=(CH3)3CN, with H going to Nb.", "abbreviations": {"(CH3)3CN": "tert-butylimido, bound by N"}, "about": "One reaction of two uncharged molecules in the gas. The first is a precursor for atomic layer or chemical vapour deposition, a fragment of one or the product of its earlier exchanges, and the other a co-reactant, etchant, by-product or radical that it may meet. Such reactions run where doses overlap, and are only analogues of those on a surface. The reaction was listed by rule, so the same pair may react faster in another way, and its molecules may never have been made. Each is taken as a monomer, though some, such as BH3 and many of Al's, dimerise. Formulas show which atoms are joined, and no multiple bonds.", "method": {"program": "PySCF 2.15.1, in Gaussian basis sets with density fitting. Elements beyond Kr have scalar-relativistic core potentials, and lighter ones no relativity.", "search": "The learned potential OrbMol-v2 searched each molecule's shapes, conformers and spins. It sought the path from random guesses with the bonds half made, and by drawing the free molecules together, and followed each saddle down on both sides. Isomers of one complex are taken to interconvert freely.", "structures": "The lowest few forms of each molecule and the lowest path's saddles were relaxed in ωB97X-D3(BJ), in def2-TZVP with def2-SVP on C and H. So were that path's intermediates, and the reactants' complex and the deepest one where the potential binds them by over 34 kJ/mol, in one whole spin. That functional also gave the harmonic vibrations (by finite differences), the dipoles, the Mayer bond orders and the Hirshfeld charges, whose free atoms are spherical, spin-restricted Hartree–Fock ones.", "energies": "Single points on those structures in def2-TZVPD, with no counterpoise correction. ωB97M-V is the main method, and each molecule has the spin that is lowest in it. Open shells are unrestricted, and so is a singlet saddle, pair's complex or molecule with a partly filled d shell, where ωB97X-D3(BJ) finds that lower. Those states were tested for stability only in that functional, from which the others start. The d⁰ molecules of Cr, Ru and Os were tested too, unless a doubt says otherwise, but are taken as open shells only where all four functionals prefer that by 8 kJ/mol or more, since exact exchange favours it. Other singlet molecules are restricted and untested. r²SCAN has no exact exchange, and usually puts barriers too low. Spin–orbit coupling is left out, but for the levels of free O, OH and halogen atoms, which are from separate first-order PBE0 runs in our DFT code.", "thermal_terms": "Ideal gases at 1 bar, of rigid rotors with unscaled harmonic vibrations, each in one conformer. The entropy of modes under about 100 cm⁻¹ is damped by Grimme's formula. All the methods share these terms.", "rates": "Transition-state theory from the free reactants over each saddle, with Eckart's tunnelling. That is in series with their meeting, as hard spheres 5 Å across, and with the products' parting, by detailed balance with such a meeting (or for a single product, with its falling apart at kT/h). They're forward rates, in the limit of high pressure, with any complex in a steady state. An error of 10 kJ/mol changes one eightfold at 300 °C. The shared entropies' error can be tenfold too, and isn't in the spread."}, "known_errors": ["Against measurements on small molecules, ωB97M-V missed three of our five marks. Its reaction enthalpies are off by 7 kJ/mol on average (8%) in 27 cases with no transition metal, which passed, and by 20 (24%) in 14 with one, which missed. Its 16 rates of abstraction are off threefold on average, which passed. Its 12 other rates are off twentyfold, and their changes between like cases by 106%, which missed. The worst are its only two of transition metals: Ti(NMe2)4 with NH3 is ten million times too slow, for no known reason, and Fe(CO)4 with H2, which changes spin, 20,000 times too fast. Its 20 activation energies are off by 7 kJ/mol (42%), which missed. In that order CCSD(T), which lacks that Ti case, is off by 6%, 16%, elevenfold, eightfold and 21%. Four more cases have no calculated rate. Nearly all the rates are of silanes and germanes, and none is of Mo, W, Ru, Rh or Ir, nor of an exchange between centres, a silylation, an addition to an oxo or a transfer of O.", "In 47 random cases with a rate, most of them small, a separate search from other random starts gave one over ten times higher in 1 (2%), by 300,000 times, and over ten times lower in 2.", "DFT refines only the potential's lowest saddle for a stage, unless that fails. "], "molecules": {"Nb((CH3)3CN)(N(CH3)2)3": {"spin": "singlet", "charges_e": ["Nb +0.78"], "dipole_D": 0.88, "symmetry_number": 3}, "SiH4": {"spin": "singlet", "reacting_bonds": ["Si–H 1.48 Å, order 0.96"], "charges_e": ["Si +0.29"], "dipole_D": 0.0, "symmetry_number": 12}, "NbH(SiH3NC(CH3)3)(N(CH3)2)3": {"spin": "singlet", "reacting_bonds": ["Nb–H 1.73 Å, order 0.91", "Si–N 1.71 Å, order 1.06"], "charges_e": ["Nb +0.76", "Si +0.29"], "dipole_D": 0.38, "symmetry_number": 1}}, "the_parted_bond_in_the_product": "Si–H 4.85 Å, order 0.00", "reaction_enthalpy_at_298_K_kJ_mol": {"ωB97M-V": -11.3, "PW6B95-D3(BJ)": -9.7, "PBE0-D3(BJ)": -7.8, "r²SCAN-D4": -4.7, "range": "6.6 kJ/mol, 79% of their mean size", "signs": "agree"}, "of_which_zero_point_kJ_mol": 14.8, "reaction_entropy_at_298_K_J_mol_K": -168.7, "ωB97M-V_reaction_free_energy_at_1_bar_kJ_mol": {"100 °C": 51.5, "200 °C": 68.0, "300 °C": 84.2, "400 °C": 100.2}, "paths": [{"whole_spin": "singlet", "tries": 188, "path": "The lowest found. A lower one may exist.", "stages": [{"saddle_between": "the reactants' complex and the product, by descents on the potential, whose saddle is like this one", "imaginary_mode_cm-1": "229i", "enthalpy_over_the_free_reactants_at_298_K_kJ_mol": {"ωB97M-V": 57.8, "PW6B95-D3(BJ)": 48.7, "PBE0-D3(BJ)": 46.6, "r²SCAN-D4": 46.7, "range": "11.2 kJ/mol, 22% of their mean size", "signs": "agree"}, "of_which_zero_point_kJ_mol": 11.8, "entropy_at_298_K_J_mol_K": -168.9, "parting": ["Si–H 1.60 Å, order 0.60"], "forming": ["Nb–H 2.00 Å, order 0.34", "Si–N 1.93 Å, order 0.61"], "other_bonds_between_the_two": ["Nb–Si 2.88 Å, order 0.26"], "charge_on_the_first_reactants_atoms_e": 0.25, "structure_Å": "Nb 0.00 0.00 0.00; C 0.97 1.84 -3.76; H 1.76 1.86 -4.52; H 1.00 2.79 -3.20; H 0.00 1.77 -4.28; C 1.18 0.65 -2.81; C 1.09 -0.68 -3.57; H 0.10 -0.80 -4.03; H 1.27 -1.52 -2.88; H 1.85 -0.72 -4.37; C 2.58 0.78 -2.18; H 2.63 1.68 -1.55; H 3.34 0.87 -2.97; H 2.82 -0.09 -1.56; N 0.16 0.66 -1.74; C -1.31 -2.30 1.33; H -2.37 -2.24 1.65; H -0.69 -1.85 2.13; H -1.05 -3.37 1.27; N -1.09 -1.64 0.06; C -1.88 -2.21 -1.02; H -1.67 -1.70 -1.97; H -1.63 -3.28 -1.15; H -2.96 -2.13 -0.81; C 2.11 -2.19 0.31; H 1.28 -2.74 -0.14; H 2.97 -2.25 -0.39; H 2.41 -2.71 1.24; N 1.73 -0.81 0.57; C 2.81 -0.09 1.22; H 2.51 0.95 1.42; H 3.09 -0.57 2.18; H 3.72 -0.06 0.59; C -0.37 2.80 1.19; H -1.33 3.08 1.65; H -0.42 3.02 0.12; H 0.42 3.43 1.64; N -0.08 1.39 1.40; C -0.01 1.04 2.81; H 0.76 1.65 3.34; H -0.97 1.20 3.32; H 0.28 -0.02 2.94; Si -1.69 1.13 -2.04; H -1.60 0.48 -3.40; H -1.54 2.61 -2.14; H -1.73 0.88 -0.46; H -3.20 0.96 -1.95"}]}], "rates": {"°C": [100, 200, 300, 400], "log10_rate_constant_cm3_per_molecule_and_s": {"ωB97M-V": [-23.3, -21.4, -20.1, -19.1], "PW6B95-D3(BJ)": [-22.0, -20.4, -19.2, -18.4], "PBE0-D3(BJ)": [-21.7, -20.1, -19.1, -18.3], "r²SCAN-D4": [-21.7, -20.1, -19.1, -18.3], "range": [1.6, 1.3, 1.0, 0.8]}, "ωB97M-V_log10_chance_per_collision": [-13.9, -12.0, -10.8, -9.9], "ωB97M-V_limited_at_300_°C_by": "a saddle", "ωB97M-V_tunnelling_factor_at_the_highest_saddle": [1.0, 1.0, 1.0, 1.0]}, "doubts": ["A single product has to lose its energy in collisions, so at a reactor's low pressure the rate can be far lower, or the product may fall apart in another way."], "run_times": ["search over shapes, conformers and spins, with the learned potential OrbMol-v2, 2 runs (42 to 47 atoms): 233 to 386 s each on 16 vCPUs (AMD EPYC).", "ωB97X-D3(BJ) relaxations and vibrations, and single points in four functionals, in PySCF, 2 runs (42 to 47 atoms): 8,097 to 10,438 s each on 32 vCPUs (AMD EPYC).", "search over shapes, conformers and spins, with the learned potential OrbMol-v2 (5 atoms): 13 s on 4 vCPUs (Intel Xeon).", "ωB97X-D3(BJ) relaxations and vibrations, and single points in four functionals, in PySCF (5 atoms): 24 s on 4 vCPUs (AMD EPYC).", "search for a reaction's path, with the learned potential OrbMol-v2 (47 atoms): 4,601 s on 16 vCPUs (AMD EPYC).", "ωB97X-D3(BJ) saddle search and vibrations, and single points in four functionals, in PySCF (47 atoms): 10,048 s on 32 vCPUs (AMD EPYC).", "search for a reaction's path, with the learned potential OrbMol-v2 (47 atoms): 2,060 s on 32 vCPUs (Intel Xeon)."]}